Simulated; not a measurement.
{"series": "Diffusion of Cl in place of Ru, with one Ru vacancy, along grain boundaries of RuAl (CsCl type)", "what_changes": "the boundary", "about": "These values are gathered from the members' own records, and the series may have further members that aren't given here. A pair of members is compared in the methods that have both. The methods disagree on it if two put it in opposite orders, each by more than any stated margin, and it's otherwise too close to tell if one is within that margin. Signs are counted likewise. A percentage is null where the mean size is within the margin. Agreement between methods doesn't show that they're right.", "quantities": [{"quantity": "migration barrier in the easiest direction, in eV"}, {"quantity": "segregation energy of the lowest state, in eV (negative where it's bound)", "methods_and_checks": ["r²SCAN forms and saddles in the DFT code, from a learned potential's search, with the other methods as single points on those structures, scaled to their own lattices. They're at 0 K, with one defect in a small periodic cell. Each migration barrier counts from the lowest state in its own cell, so a boundary that binds the mover can have a higher one than the crystal and still carry more. A migration barrier leaves out the cost of forming the defect. Antisites weren't sought beside a guest, while one of the host's own defects stands for any small group that was found with that atom less or more. Too few measurements could be compared to pass or fail our migration barriers in conducting compounds. The mean error of r²SCAN was 1.56 eV for 3 loosely measured activation energies of guests in films of TiN (205% of their size, with all of ours too high). Such measurements disagree widely, and a film may have open gaps between its grains. The perfect crystal's energy, from which a segregation energy counts, is corrected to a cell of 432 sites, by r²SCAN's change there, in every method. "], "members": [{"member": "Σ3 (112)[1-10] symmetric tilt boundary", "note": "For Cl in place of Ru, with one Ru vacancy, at the boundary: its route along [1-10] passes a form with an atom on another element's site, and such routes weren't sought systematically.", "r²SCAN": -1.52, "PBEsol": -1.58, "RPBE": -1.5}, {"member": "Σ5 (210)[001] symmetric tilt boundary", "note": "For Cl in place of Ru, with one Ru vacancy, at the boundary: its highest hop along [001] moves 3 atoms at once, by 7.2 Å in all, in a cell only 8.9 Å wide, so its barrier may depend on that width.", "r²SCAN": -1.76, "PBEsol": -1.82, "RPBE": -1.57}, {"member": "Σ5 (310)[001] symmetric tilt boundary", "r²SCAN": -2.46, "PBEsol": -2.5, "RPBE": -2.32}, {"member": "Σ7 (321)[-111] symmetric tilt boundary", "r²SCAN": -2.34, "PBEsol": -2.18, "RPBE": -2.12}, {"member": "Σ3 (111)[1-10] symmetric tilt boundary", "note": "For Cl in place of Ru, with one Ru vacancy, at the boundary: its highest hop along [1-10] moves 3 atoms at once, by 7.0 Å in all, in a cell only 8.4 Å wide, so its barrier may depend on that width.", "r²SCAN": -3.13, "PBEsol": -3.17, "RPBE": -3.0}, {"member": "Σ9 (221)[1-10] symmetric tilt boundary", "r²SCAN": -2.97, "PBEsol": -2.81, "RPBE": -2.71}], "agreement": {"margin": 0.05, "all methods": {"on_each_member's_sign": {"agree": 6, "disagree": 0}, "on_each_pair's_order": {"agree": 15, "disagree": 0}}, "PBEsol against r²SCAN": {"on_each_member's_sign": {"agree": 6, "disagree": 0}, "on_each_pair's_order": {"agree": 15, "disagree": 0}, "mean_difference": 0.02, "mean_absolute_difference_as_percent_of_the_mean_size": 3.7, "mean_absolute_difference_in_changes_between_members_as_percent_of_their_mean_size": 14.9}, "RPBE against r²SCAN": {"on_each_member's_sign": {"agree": 6, "disagree": 0}, "on_each_pair's_order": {"agree": 15, "disagree": 0}, "mean_difference": 0.16, "mean_absolute_difference_as_percent_of_the_mean_size": 6.8, "mean_absolute_difference_in_changes_between_members_as_percent_of_their_mean_size": 12.9}}}, {"quantity": "migration barrier in the easiest direction less the perfect crystal's, in eV"}, {"quantity": "activation energy of that mover's dilute flux in the easiest direction less the perfect crystal's, in eV (with the segregation energy counted)"}]}